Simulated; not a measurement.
{"subject": "Segregation of Mg to the Σ11 (332)[1-10] symmetric tilt boundary of Mo (bcc)", "series": ["Guests at the Σ11 (332)[1-10] symmetric tilt boundary of Mo (bcc), in which the guest changes", "Mg at the grain boundaries of Mo (bcc), in which the boundary changes", "Mg at the Σ11 (332)[1-10] symmetric tilt boundary of bcc metals, in which the host changes"], "method": "Plane-wave PAW r²SCAN, at a cutoff of 450 eV, with no spin–orbit coupling, zero-point energy or entropy. The periodic cell has 152 sites and one guest for every 0.93 nm² of the boundary, 10.3 Å from its images. Its size is fixed, and its second boundary, whose atoms are held, is 13.0 Å away. The learned potential PET-MAD proposed forms at the boundary from 21 starts. r²SCAN relaxed 6 of those forms, mostly the likeliest to be lowest. The perfect crystal, in a cell of 128 sites, was searched likewise. The starts had the guest both on sites and in holes, and an atom that it replaces goes to the perfect crystal. A guest beside a vacancy wasn't tried, and a large one may lie lower there. Relaxations ran to 0.015 eV/Å, looser than the program's default, on 4 k-points with a Gaussian smearing of 0.25 eV. Each energy is a single point on 24 k-points, at a smearing of 0.15 eV, with a search for lower electronic states, extrapolated to no smearing. In those the program solves a few k-points and interpolates to the rest, which isn't its default, and the search's trials take a coarser mesh. The other cells' meshes are about as dense. The other methods are such single points on r²SCAN's lowest structures, scaled to their own volume of Mo: PBEsol (300 eV, lengths × 0.9932) and RPBE (300 eV, lengths × 1.008). Neighbours are an element's atoms up to 1.25 times as far as its nearest. A segregation energy is a form's energy less that of the guest's lowest form in the perfect crystal, so a negative one means that the boundary binds it. Whether the guest would dissolve or precipitate isn't tested.", "known_errors": "In our tests on 14 cases in metals, twice the area moved the lowest segregation energy by 0.04 eV on average (6% of the mean size, and at most 0.20 eV), and the change in the work of separation by 0.05 eV on average (5% of the mean size, and at most 0.39 eV). Harder searches on other potentials found a form over 0.05 eV lower, in the bulk or at the boundary, in none of 40 random cases, and on the faces in 1 of 40.", "lab_check": "This sort missed its lab check, of segregation energies in metals. Differences between guests' enthalpies in one metal were off by 0.43 eV, or 139% of their measured size. The median of three of our higher-energy boundaries stood for a polycrystal. Ours is the lowest site's energy at 0 K, while a measurement is made hot, and averages over many sites.", "clean_boundary": {"method": "r²SCAN", "crystal": "bcc", "sigma": 11, "disorientation_deg": 50.48, "energy_J_m2": 1.934, "excess_volume_A": 0.22, "work_of_separation_J_m2": 4.58, "roomiest_hole_radius_A": 2.0, "roomiest_hole_radius_in_the_bulk_A": 1.76, "repeat_in_coincidence_cells": 1, "found_by": "A search of 5,443 trials on interatomic potentials, ranked by the learned PET-MAD, varied the grains' slide, the boundary's number of atoms and its repeat, at the crystal's composition. r²SCAN relaxed the lowest candidates, and this is the lowest of those that ended soundly, or the simplest that ties with it. Another form lies within 3% of its energy."}, "in_the_perfect_crystal": [{"form": "in place of Mo", "r²SCAN": {"site_without_the_guest": {"neighbours": "14 Mo at a mean 2.91 Å", "Voronoi_volume_A3": 15.6}, "guest_to_neighbours_A": {"Mo": [2.78, 2.78, 2.78, 2.78, 2.78, 2.78, 2.78, 2.78, 3.12, 3.12, 3.12, 3.12, 3.12, 3.12]}, "guest_Voronoi_volume_A3": 16.1, "largest_move_of_the_host_A": 0.05, "guest_Bader_charge_e": 1.56}}], "at_the_boundary": [{"form": "in place of Mo, 2.5 Å from the plane", "such_places_per_nm2": 8.59, "r²SCAN": {"site_without_the_guest": {"neighbours": "13 Mo at a mean 2.91 Å", "Voronoi_volume_A3": 16.5}, "guest_to_neighbours_A": {"Mo": [2.78, 2.78, 2.82, 2.82, 2.86, 2.89, 2.89, 2.94, 2.97, 3.19, 3.2, 3.27, 3.27, 3.29]}, "guest_Voronoi_volume_A3": 17.7, "largest_move_of_the_host_A": 0.56, "guest_Bader_charge_e": 1.56, "segregation_energy_eV": -0.31}}, {"form": "in place of Mo, 1.0 Å from the plane (the roomiest site)", "such_places_per_nm2": 8.59, "r²SCAN": {"site_without_the_guest": {"neighbours": "13 Mo at a mean 2.99 Å", "Voronoi_volume_A3": 17.8}, "guest_to_neighbours_A": {"Mo": [2.76, 2.76, 2.85, 2.86, 2.88, 2.88, 2.98, 3.06, 3.09, 3.22, 3.24, 3.24, 3.4, 3.4]}, "guest_Voronoi_volume_A3": 18.4, "largest_move_of_the_host_A": 0.07, "guest_Bader_charge_e": 1.56, "segregation_energy_eV": -0.3}}, {"form": "in place of Mo, 3.8 Å from the plane", "such_places_per_nm2": 8.59, "r²SCAN": {"site_without_the_guest": {"neighbours": "14 Mo at a mean 2.91 Å", "Voronoi_volume_A3": 15.8}, "guest_to_neighbours_A": {"Mo": [2.75, 2.75, 2.76, 2.81, 2.81, 2.81, 2.89, 2.97, 2.97, 3.1, 3.2, 3.2, 3.21, 3.27]}, "guest_Voronoi_volume_A3": 17.0, "largest_move_of_the_host_A": 0.53, "guest_Bader_charge_e": 1.56, "segregation_energy_eV": 0.02}}, {"form": "in place of Mo, 0.7 Å from the plane", "such_places_per_nm2": 8.59, "r²SCAN": {"site_without_the_guest": {"neighbours": "12 Mo at a mean 2.84 Å", "Voronoi_volume_A3": 15.6}, "guest_to_neighbours_A": {"Mo": [2.58, 2.62, 2.7, 2.77, 2.78, 2.86, 2.94, 2.97, 2.97, 2.98, 2.98, 3.13]}, "guest_Voronoi_volume_A3": 16.2, "largest_move_of_the_host_A": 0.1, "guest_Bader_charge_e": 1.52, "segregation_energy_eV": 0.02}}, {"form": "in place of Mo, 1.9 Å from the plane", "such_places_per_nm2": 8.59, "r²SCAN": {"site_without_the_guest": {"neighbours": "12 Mo at a mean 2.83 Å", "Voronoi_volume_A3": 15.5}, "guest_to_neighbours_A": {"Mo": [2.58, 2.65, 2.66, 2.78, 2.79, 2.83, 2.97, 2.97, 3.01, 3.02, 3.02, 3.17]}, "guest_Voronoi_volume_A3": 16.5, "largest_move_of_the_host_A": 0.51, "guest_Bader_charge_e": 1.52, "segregation_energy_eV": 0.25}}, {"form": "in place of Mo, 3.1 Å from the plane (the tightest site)", "such_places_per_nm2": 8.59, "r²SCAN": {"site_without_the_guest": {"neighbours": "12 Mo at a mean 2.85 Å", "Voronoi_volume_A3": 15.3}, "guest_to_neighbours_A": {"Mo": [2.67, 2.72, 2.76, 2.76, 2.77, 2.77, 2.79, 2.79, 3.07, 3.07, 3.08, 3.11, 3.23, 3.24]}, "guest_Voronoi_volume_A3": 15.9, "largest_move_of_the_host_A": 0.08, "guest_Bader_charge_e": 1.56, "segregation_energy_eV": 0.36}}], "lowest_form": {"segregation_energy_eV": {"r²SCAN": -0.31, "PBEsol": -0.26, "RPBE": -0.28}, "agreement": "The methods agree on the sign. In r²SCAN, PBEsol and RPBE the boundary binds the guest. They span 0.05 eV, or 16% of the largest."}, "cohesion": {"method": "The cell is parted at the weakest cut that was found for the clean boundary (others may be as weak) by 13 Å of vacuum, with a dipole correction, and relaxed. The change in the work of separation is the guest's energy on the faces less that in its lowest form at the boundary (Rice and Wang's measure), so a positive one strengthens it and a negative one embrittles it. This is ideal brittle parting, with no plasticity, and it matters only as far as the guest gathers there. r²SCAN relaxed 3 of the potential's forms on the faces. Some places that would also draw an added Mo atom out of the perfect crystal aren't counted for an added guest.", "lab_check": "This sort passed its lab check, of the sign of a guest's effect on cohesion in metals. Most of those measurements are loose, and the size of the change is unchecked.", "with_the_guest_in_its_lowest_form_on_or_just_under_either_face": {"form": "in place of Mo, 0.4 Å beyond the outermost plane of a face", "r²SCAN": {"site_without_the_guest": {"neighbours": "7 Mo at a mean 2.78 Å"}, "guest_off_that_site_A": 0.43, "guest_to_neighbours_A": {"Mo": [2.85, 2.87, 2.94, 2.94, 3.13, 3.13, 3.24]}, "largest_move_of_the_host_A": 0.11, "guest_Bader_charge_e": 1.31, "change_in_work_function_eV": -0.1, "segregation_energy_eV": -1.87}, "change_in_work_of_separation_eV_per_guest": {"r²SCAN": -1.55, "PBEsol": -1.7, "RPBE": -1.42}, "at_this_coverage": {"r²SCAN": {"J_m2": -0.27, "percent_of_the_clean_work": -5.8}}, "agreement": "The methods agree on the sign. In r²SCAN, PBEsol and RPBE it lowers the work of separation of the boundary. They span 0.28 eV, or 16% of the largest."}, "with_the_guest_left_where_that_cut_finds_it": "That cut misses the guest, which stays 1.6 Å under a face."}, "structure": {"about": "The lowest form at the boundary, relaxed in r²SCAN, in Å, from the guest outwards. The boundary is normal to z.", "cell": [[8.912, 5.225, 0.0], [-8.912, 5.225, 0.0], [0.0, 0.0, 25.967]], "atoms": "Mg 0.00 0.00 0.00; Mo -2.31 -1.50 0.36; Mo 2.31 -1.50 0.36; Mo 2.25 1.42 -0.92; Mo -2.25 1.42 -0.92; Mo 0.00 -2.44 -1.51; Mo 2.25 0.90 1.57; Mo -2.25 0.90 1.57; Mo 0.00 0.47 -2.90; Mo 0.00 2.32 1.85; Mo 0.00 -2.91 1.32; Mo 0.00 2.81 -1.53; Mo 2.20 -0.96 -2.23; Mo -2.20 -0.96 -2.23; Mo 0.00 -0.19 3.29; Mo 2.20 -1.63 2.89; Mo -2.21 -1.63 2.89; Mo -2.24 3.75 0.34; Mo 2.24 3.75 0.33; Mo -4.47 -0.04 -0.22; Mo 4.47 -0.04 -0.22; Mo 2.23 -3.82 -0.90; Mo -2.23 -3.82 -0.90; Mo 2.23 1.89 -3.58; Mo -2.23 1.89 -3.58; Mo 0.00 -1.90 -4.24; Mo 2.23 1.25 4.09; Mo -2.24 1.25 4.09; Mo 2.20 3.60 2.87; Mo -2.21 3.60 2.87; Mo 0.00 5.16 -0.15; Mo -4.46 2.32 1.33; Mo 4.46 2.32 1.34; Mo -4.46 -2.41 -1.56; Mo 4.46 -2.41 -1.56; Mo 4.46 0.45 -2.90; Mo -4.46 0.45 -2.90; Mo 2.23 -3.33 -3.57; Mo -2.23 -3.33 -3.57; Mo 0.00 -2.56 4.72; Mo 0.00 3.32 -4.24; Mo 2.23 -0.48 -4.91; Mo -2.23 -0.48 -4.91; Mo 0.00 2.66 4.73; Mo 4.45 -0.22 3.25; Mo -4.46 -0.22 3.26; Mo 0.00 -4.77 -2.88; Mo 0.00 0.95 -5.58; Mo 2.23 -1.12 5.40; Mo -2.23 -1.12 5.40; Mo 0.00 0.28 6.04; Mo 0.00 5.07 3.30; Mo 4.45 -1.91 -4.23; Mo -4.45 -1.91 -4.23; Mo 6.68 0.90 1.60; Mo -6.68 0.90 1.60; Mo 4.46 -2.57 4.69; Mo -4.47 -2.57 4.69; Mo 0.00 -4.27 -5.59; Mo 2.22 2.38 -6.24; Mo -2.23 2.38 -6.24; Mo 0.00 -1.41 -6.94; Mo -6.69 -0.96 -2.25; Mo 6.69 -0.96 -2.25; Mo 2.22 -2.84 -6.24; Mo -2.23 -2.84 -6.24; Mo 4.46 0.95 -5.59; Mo -4.46 0.95 -5.59; Mo 2.23 1.71 6.74; Mo -2.23 1.71 6.74; Mo 4.45 0.28 6.04; Mo -4.46 0.28 6.04; Mo 0.00 -2.09 7.40; Mo 0.00 -4.94 6.05; Mo 2.22 0.00 -7.58; Mo -2.23 0.00 -7.58; Mo 0.00 3.81 -6.95; Mo 2.23 -3.51 6.74; Mo -2.24 -3.51 6.74; Mo 6.68 1.25 4.11; Mo -6.68 1.24 4.11; Mo 0.00 3.13 7.40; Mo 6.69 -0.47 -4.91; Mo -6.69 -0.47 -4.91; Mo 4.45 -1.41 -6.95; Mo -4.46 -1.41 -6.95; Mo 2.22 -0.67 8.07; Mo -2.23 -0.67 8.07; Mo 0.00 1.45 -8.29; Mo 6.68 -1.13 5.41; Mo -6.69 -1.13 5.41; Mo 0.00 0.76 8.75; Mo 4.45 -2.09 7.40; Mo -4.46 -2.09 7.40; Mo 0.00 -3.78 -8.27; Mo 2.22 -2.34 -8.86; Mo -2.23 -2.34 -8.86; Mo 4.45 1.45 -8.28; Mo -4.46 1.44 -8.28; Mo 2.22 2.88 -8.86; Mo -2.23 2.88 -8.86; Mo 0.00 -0.89 -9.77; Mo 0.00 -4.47 8.75; Mo 4.45 0.76 8.75; Mo -4.46 0.76 8.74; Mo 2.23 2.18 9.42; Mo -2.23 2.18 9.42; Mo 6.68 0.00 -7.58; Mo -6.69 0.00 -7.58; Mo 2.22 -3.05 9.42; Mo -2.23 -3.05 9.42; Mo 0.00 -1.62 10.10; Mo 2.22 0.52 -10.08; Mo -2.23 0.52 -10.08; Mo 6.68 -0.67 8.08; Mo -6.69 -0.67 8.08; Mo 0.00 4.34 -9.77; Mo 0.00 3.60 10.10; Mo 4.45 -0.89 -9.77; Mo -4.46 -0.89 -9.77; Mo 2.22 -0.20 10.74; Mo -2.23 -0.20 10.74; Mo 4.45 -1.62 10.10; Mo -4.46 -1.62 10.10; Mo 0.00 1.23 11.45; Mo 2.22 -2.09 -11.38; Mo -2.23 -2.09 -11.38; Mo 0.00 1.72 -11.69; Mo 2.22 3.14 -11.38; Mo -2.23 3.14 -11.38; Mo 6.68 0.52 -10.08; Mo -6.69 0.52 -10.08; Mo 0.00 -4.00 11.45; Mo 0.00 -3.50 -11.69; Mo 4.45 1.23 11.45; Mo -4.46 1.23 11.45; Mo 2.22 -2.59 12.09; Mo -2.23 -2.59 12.09; Mo 2.22 2.63 12.09; Mo -2.23 2.63 12.09; Mo 4.45 1.72 -11.69; Mo -4.46 1.72 -11.69; Mo 6.68 -0.20 10.75; Mo -6.69 -0.20 10.74; Mo 2.22 0.27 -12.60; Mo -2.23 0.27 -12.60; Mo 0.00 -1.15 12.78; Mo -0.01 4.08 12.79; Mo 4.45 -1.15 12.78; Mo -4.46 -1.15 12.78; Mo 6.68 0.27 -12.60; Mo -6.69 0.27 -12.60"}, "run_times": ["relaxations with the learned potential PET-MAD, which propose the guest's sites, 3 runs (128 to 152 atoms): 90 to 146 s each on 16 vCPUs (AMD EPYC, Intel Xeon).", "r²SCAN relaxation, 14 runs (128 to 152 atoms): 177 to 2,366 s each on 8 vCPUs (AMD EPYC, Intel Xeon).", "r²SCAN single point, with a search for lower electronic states, in the DFT code, 8 runs (128 to 152 atoms): 340 to 1,730 s each on 16 vCPUs (AMD EPYC, Intel Xeon).", "r²SCAN single point, with a search for lower electronic states, in the DFT code, 3 runs (128 to 152 atoms): 39 to 67 s each on one H100.", "PBEsol stresses of the perfect crystal, for its lattice, in the DFT code (1 atoms): 5 s on 16 vCPUs (AMD EPYC).", "PBEsol single point, with a search for lower electronic states, in the DFT code, 4 runs (128 to 152 atoms): 20 to 37 s each on one H100.", "PBEsol single point, with a search for lower electronic states, in the DFT code (128 atoms): 144 s on 16 vCPUs (AMD EPYC).", "RPBE stresses of the perfect crystal, for its lattice, in the DFT code (1 atoms): 4 s on 16 vCPUs (AMD EPYC).", "RPBE single point, with a search for lower electronic states, in the DFT code, 3 runs (128 to 152 atoms): 21 to 26 s each on one H200.", "RPBE single point, with a search for lower electronic states, in the DFT code (128 atoms): 100 s on 16 vCPUs (AMD EPYC).", "PBEsol single point, with a search for lower electronic states, in the DFT code, 2 runs (152 atoms): 20 to 30 s each on one H200.", "RPBE single point, with a search for lower electronic states, in the DFT code, 3 runs (152 atoms): 21 to 34 s each on one H100.", "r²SCAN relaxation (152 atoms): 21 s on one H200.", "r²SCAN relaxation, 4 runs (152 atoms): 17 to 33 s each on one H100.", "r²SCAN single point, with a search for lower electronic states, in the DFT code (152 atoms): 59 s on one H200."]}